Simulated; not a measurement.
{"series": "Pairs of a vacancy of B with a defect on a site of As in zinc-blende BAs, at the charge -1", "what_changes": "the partner", "about": "These values are gathered from the members' own records, and the series may have further members that aren't given here. A pair of members is compared in the methods that have both. The methods disagree on it if two put it in opposite orders, each by more than any stated margin, and it's otherwise too close to tell if one is within that margin. Signs are counted likewise. A percentage is null where the mean size is within the margin. Agreement between methods doesn't show that they're right.", "quantities": [{"quantity": "the relaxation volume with the Fermi level tied to the valence band's edge, in Å³", "methods_and_checks": ["Plane-wave PAW DFT, from supercells' stresses, with each method on its own lattice. Against measurements, and as a share of their mean size, HSE06 missed the volumes of 12 dopants in Si, Ge, GaAs and diamond by 20% on average, the pressure shifts of 16 levels in Si, Ge, GaAs and InP by 19%, and the traceless dipoles of 6 defects in Si and diamond by 26%, with every clear sign right. Most of those levels' shifts are largely the band's own. No other host was checked, and so no oxide or nitride."], "members": [{"member": "C on a site of As", "HSE06": -12.2, "DD-r²SCAN": -12.1, "r²SCAN": -12.2}, {"member": "Si on a site of As", "HSE06": -3.5, "DD-r²SCAN": -3.2, "r²SCAN": -3.3}], "agreement": {"margin": 0.7, "all methods": {"on_each_member's_sign": {"agree": 2, "disagree": 0}, "on_each_pair's_order": {"agree": 1, "disagree": 0}}, "DD-r²SCAN against HSE06": {"on_each_member's_sign": {"agree": 2, "disagree": 0}, "on_each_pair's_order": {"agree": 1, "disagree": 0}, "mean_difference": 0.2, "mean_absolute_difference_as_percent_of_the_mean_size": 2.5, "mean_absolute_difference_in_changes_between_members_as_percent_of_their_mean_size": 2.3}, "r²SCAN against HSE06": {"on_each_member's_sign": {"agree": 2, "disagree": 0}, "on_each_pair's_order": {"agree": 1, "disagree": 0}, "mean_difference": 0.1, "mean_absolute_difference_as_percent_of_the_mean_size": 1.3, "mean_absolute_difference_in_changes_between_members_as_percent_of_their_mean_size": 2.3}}}]}